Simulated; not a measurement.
{"property": "ideal tensile strength", "host": "Mo", "host_structure": "bcc", "load": "tension along [1 0 0]", "guest": "Re on 1 of 16 Mo sites", "cell": "Mo15Re", "series": ["The ideal strength of bcc Mo in tension along [1 0 0], with a guest on 1 of 16 Mo sites", "The ideal strength of bcc Mo in tension along [1 0 0], by its share of Re on Mo sites"], "definition": "The crystal is stretched along [1 0 0], which is z, with its atoms and the other five stresses relaxed. The x axis is along [0 1 0]. The guests form an ordered, neutral superlattice, whether or not so much would dissolve. Its planes of guests can set the peak, so a random solution's strength may be quite different. The ideal strength is the first peak of the true stress against the engineering strain, along a path that keeps the cell's periodicity and the symmetry that the load leaves. It is an upper bound for a crystal with no defects, and real ones usually fail far below it.", "method": "r²SCAN, PBEsol and RPBE each relaxed the crystal and followed its own path, in VASP 6.6.1 (a patched build), in a cell of 16 atoms with 432 k-points and Methfessel–Paxton smearing of 0.2 eV. All values are from plane waves to 600 eV and the PAW datasets Mo_sv_GW and Re_sv_GW (but Re_pv in PBEsol). Stresses were corrected for the basis's Pulay stress. An optimiser of ours relaxed whatever the load's symmetry leaves free, until what was left should change the stress by about 1% or 0.02 GPa, though a point, even the peak, can be some 6% high where the crystal is about to give way. The highest point was then nudged, within that symmetry, and relaxed again more tightly. A fall of under 2% or 0.12 GPa isn't counted as a peak. The peak is the highest calculated point, so its strain can be off by half a step, and its stress can be about 2% low. The runs had no spin, and at the highest stress a start from parallel moments found no lower state. With no load, the cell was also relaxed from a shake, which found nothing over 0.015 eV lower. The pure host's path, on its own usual k-mesh, was tested near its highest stress, and further back if it was unstable there. The test took the phonons by finite displacements (Phonopy), at the 32 wavevectors of a supercell of 32 atoms with 216 k-points, and long waves in every direction from the elastic constants under that stress. It misses instabilities at other wavevectors, and any that has healed by that strain. Wavevectors are in the conventional cell's reciprocal vectors. There is no spin–orbit coupling, zero-point motion or temperature.", "known_errors": "Values of this sort haven't been checked against measurements. In a sample of cases, a finer k-mesh with less smearing moved most peaks by under 1%, but several metals' by up to 7%. Where a curve pauses, the mesh can also decide whether that pause counts as the first peak, and so change the value severalfold. Single points in a second code, our DFT code, on the same structures gave most peak stresses within 2%, and all over 1 GPa within 6%. A metal's first slope is less certain than its peak. In tests of a metal with a guest, the finer mesh moved changes from the pure host of under 20% by up to 2 percentage points, so a smaller change means little.", "peak_stress_GPa": {"r2SCAN": 30.6, "PBEsol": 28.7, "RPBE": 26.2}, "strain_at_the_peak_percent": {"r2SCAN": 12.5, "PBEsol": 12.5, "RPBE": 12.5}, "how_the_path_ends": {"r2SCAN, PBEsol and RPBE": "The stress passes through a smooth peak."}, "earlier_instability": "Whether a distortion that the path forbids sets in earlier wasn't tested. In r²SCAN, in the pure host, no tested phonon or long wave is clearly unstable at a strain of 12.5%, where the stress is 100% of its highest.", "pure_host_peak_stress_on_the_same_k_points_GPa": {"r2SCAN": 31.6, "PBEsol": 30.1, "RPBE": 27.4}, "agreement_on_the_change": "The methods agree on the sign. They span 1.8 percentage points, or 44% of their mean size.", "unstrained_crystal": {"space_group": "Pm-3m (221)", "conventional_cell_to_which_the_indices_refer_as_a_mean_over_the_supercell": {"r2SCAN": {"a_ang": 3.147}, "PBEsol": {"a_ang": 3.128}, "RPBE": {"a_ang": 3.171}}, "volume_that_the_guest_adds_good_to_about_1_r2SCAN_ang3": -1.1, "structure_r2SCAN": {"cell_ang": [[0.0, 6.294, 0.0], [6.294, 0.0, 0.0], [0.0, 0.0, -6.294]], "atoms_ang": ["Mo 1.573 4.721 -4.721", "Mo 4.721 1.573 -4.721", "Mo 0.000 0.000 -3.147", "Mo 1.573 1.573 -1.573", "Mo 3.147 0.000 0.000", "Mo 0.000 3.147 0.000", "Mo 1.573 1.573 -4.721", "Mo 3.147 3.147 -3.147", "Mo 4.721 1.573 -1.573", "Mo 1.573 4.721 -1.573", "Mo 3.147 3.147 0.000", "Mo 4.721 4.721 -4.721", "Mo 0.000 3.147 -3.147", "Mo 3.147 0.000 -3.147", "Mo 4.721 4.721 -1.573", "Re 0.000 0.000 0.000"]}}, "path_r2SCAN": {"columns": ["strain_percent", "stress_GPa", "energy_meV_per_atom", "volume_change_percent", "strain_along_x_percent", "strain_along_y_percent", "the_Mo–Mo_bond_that_stretches_most_ang"], "rows": ["0.0 | 0.05 | 0.0 | 0.0 | 0.0 | 0.0 | 3.148", "1.0 | 4.11 | 2.0 | 0.5 | -0.3 | -0.3 | 3.18", "2.5 | 9.89 | 12.1 | 1.3 | -0.6 | -0.6 | 3.229", "5.0 | 18.1 | 46.0 | 2.5 | -1.2 | -1.2 | 3.31", "7.5 | 24.2 | 96.4 | 3.6 | -1.8 | -1.8 | 3.393", "10.0 | 28.6 | 158.2 | 4.5 | -2.5 | -2.5 | 3.476", "12.5 | 30.6 | 226.9 | 5.2 | -3.3 | -3.3 | 3.571", "13.8 | 30.1 | 261.3 | 5.2 | -3.8 | -3.8 | 3.613", "15.0 | 28.7 | 294.3 | 5.2 | -4.4 | -4.4 | 3.663"]}, "path_PBEsol_strain_percent_and_stress_GPa": "0.0 -0.02; 1.0 3.99; 2.5 9.67; 5.0 17.7; 7.5 23.4; 10.0 27.4; 11.2 28.5; 12.5 28.7; 13.8 27.6; 15.0 25.2", "path_RPBE_strain_percent_and_stress_GPa": "0.0 0.01; 1.0 3.63; 2.5 8.77; 5.0 16.0; 7.5 21.3; 10.0 25.0; 11.2 26.0; 12.5 26.2; 13.8 25.4; 15.0 23.3", "at_the_highest_stress_r2SCAN": {"space_group": "P4/mmm (123)", "stresses_xx_yy_zz_yz_xz_xy_GPa_tension_positive": [0.0, 0.0, 30.6, 0.0, 0.0, 0.0], "bonds_in_the_cell_with_their_lengths_unstrained_and_here_ang": ["4 Mo–Mo: 3.15 to 3.57", "2 Mo–Re: 3.15 to 3.54", "6 Mo–Mo: 3.15 to 3.54", "4 Mo–Mo: 3.15 to 3.51", "24 Mo–Mo: 2.73 to 2.80", "8 Mo–Mo: 2.73 to 2.79", "8 Mo–Re: 2.72 to 2.77", "24 Mo–Mo: 2.73 to 2.78", "8 Mo–Mo: 3.15 to 3.05", "20 Mo–Mo: 3.15 to 3.04", "4 Mo–Re: 3.15 to 3.04"], "structure": {"cell_ang": [[0.0, 6.085, 0.0], [6.085, 0.0, 0.0], [0.0, 0.0, -7.081]], "atoms_ang": ["Mo 1.520 4.566 -5.326", "Mo 4.566 1.520 -5.326", "Mo 0.000 0.000 -3.540", "Mo 1.520 1.520 -1.755", "Mo 3.043 0.000 0.000", "Mo 0.000 3.043 0.000", "Mo 1.520 1.520 -5.326", "Mo 3.043 3.043 -3.540", "Mo 4.566 1.520 -1.755", "Mo 1.520 4.566 -1.755", "Mo 3.043 3.043 0.000", "Mo 4.566 4.566 -5.326", "Mo 0.000 3.043 -3.540", "Mo 3.043 0.000 -3.540", "Mo 4.566 4.566 -1.755", "Re 0.000 0.000 0.000"]}}, "run_times": ["r²SCAN relaxation of the crystal, in VASP, 2 runs (1 atoms): 29 to 178 s each on 16 vCPUs (AMD EPYC).", "r²SCAN relaxations of the crystal with its guest, in VASP (16 atoms): 2,420 s on 32 vCPUs (AMD EPYC).", "r²SCAN relaxations along the path, in VASP, 5 runs (16 atoms): 744 to 1,682 s each on 32 vCPUs (AMD EPYC, Intel Xeon).", "r²SCAN relaxations along the path, in VASP, 2 runs (1 atoms): 404 to 839 s each on 16 vCPUs (AMD EPYC).", "r²SCAN phonons and stiffness of the unstrained crystal, in VASP (32 atoms): 2,504 s on 32 vCPUs (Intel Xeon).", "r²SCAN phonons and stiffness of the strained crystal, in VASP (32 atoms): 2,670 s on 32 vCPUs (Intel Xeon).", "r²SCAN single point at the peak, and a trial of moments, in VASP (16 atoms): 1,656 s on 32 vCPUs (AMD EPYC).", "PBEsol relaxation of the crystal, in VASP (16 atoms): 605 s on 32 vCPUs (AMD EPYC).", "PBEsol relaxations along the path, in VASP, 3 runs (16 atoms): 512 to 1,306 s each on 32 vCPUs (AMD EPYC, Intel Xeon).", "PBEsol relaxation of the crystal, in VASP (1 atoms): 20 s on 16 vCPUs (AMD EPYC).", "PBEsol relaxations along the path, in VASP (1 atoms): 135 s on 16 vCPUs (AMD EPYC).", "RPBE relaxation of the crystal, in VASP (16 atoms): 215 s on 32 vCPUs (Intel Xeon).", "RPBE relaxations along the path, in VASP, 3 runs (16 atoms): 872 to 2,001 s each on 32 vCPUs (AMD EPYC).", "RPBE relaxation of the crystal, in VASP (1 atoms): 20 s on 16 vCPUs (AMD EPYC).", "RPBE relaxations along the path, in VASP (1 atoms): 184 s on 16 vCPUs (AMD EPYC)."]}